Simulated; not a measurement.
{"material": "F-43m InAs(110) on Pm-3m UO₃(110)", "family": "junctions of semiconductors and insulators", "design": {"substrate": "UO3", "film": "InAs", "fit": 1}, "method": "One abrupt interface between two stoichiometric slabs in vacuum, at 0 K, with the film strained to the substrate. Indices are on the axes of each space group's standard setting. Each crystal was relaxed beforehand in r²SCAN+rVV10 in VASP. The learned potential PET-MAD ranked its faces and endings, and with D3 chose the arrangement, and but for magnetic metals and some other magnets set the film's thinning and inner displacements and each slab's far face, which DFT holds as they are. r²SCAN+rVV10 in our DFT code (PAW, 480 eV, dipole correction) relaxed up to 6 Å on each side of the interface, and the same atoms of each slab alone, for up to three pairs of endings. The values are those of the pair with the highest work of separation less the cost of its two cuts, which is the potential's less what the bare slabs gain in DFT. Band edges are those of the unstrained bulk crystals in HSE06, plus any spin–orbit shift from r²SCAN in VASP, lined up by the atoms' potentials in each slab's middle, and followed to the interface along any field there.", "check_against_measurements": {"summary": "The valence offsets were compared with published measurements on 103 pairs, whatever face was measured, and the conduction offsets on 40, many of them derived from measured gaps. They were 0.91 and 0.93 eV off (root mean square). Half of the valence offsets were within 0.38 eV, but 19 missed by over 1 eV, and the worst by 3.9 eV. Sorted afterwards, those with a face that is said to be made neutral by a partly filled plane, or with a warning of a field, did no better than predicting no change, and those with a gap of over 6 eV were about 1.2 eV off. The work and the dipole are unchecked. About a fifth of the library was added after this comparison: most of its magnets, ordered alloys and semimetals, every crystal of over 24 atoms, and those with Pr, Nd or a noble gas.", "properties": {"valence offset": {"bar": "missed, with a mean error in a change of 0.92 eV, against a bar of 0.35 and 1.76 for predicting no change", "least_change_taken_as_resolved": "0.95 eV"}, "conduction offset": {"bar": "missed, with a mean error in a change of 0.70 eV, against a bar of 0.35 and 1.42 for predicting no change", "least_change_taken_as_resolved": "0.95 eV"}}}, "known_limit": "Our DFT code often warns that a k-mesh, which is shifted off Γ, lacks the crystal's symmetry. For 107 bulk crystals with that warning, the HSE06 gaps were within 0.1 eV of VASP's. Its effect on the slabs is untested.", "warnings": ["Nothing tests how far the two crystals would react in time, or whether this interface could be grown. Other faces, endings or oxygen contents can give very different values."], "caution": "Some of these results are doubtful; see the notes after them.", "substrate": {"formula": "UO3", "space_group": "Pm-3m", "lattice_lengths_A": [4.131, 4.131, 4.131], "face": "(110)", "cells_in_the_ending": 1, "outer_planes_before_relaxing": "O, UO at 1.5 Å, O₂ at 2.9 Å (the cut goes through a plane of O₂, and leaves it partly filled, with O)", "on_the_relaxed_bare_face": "each element's outermost atom lies at a depth of 0.0 Å for O and 1.3 Å for U", "hse06_gap_eV": 2.34, "r2scan_rvv10_gap_without_spin_orbit_coupling_eV": 1.84, "spin_orbit_coupling_included": true, "bare_ionisation_energy_eV": 7.38, "bare_electron_affinity_eV": 5.04}, "film": {"formula": "InAs", "space_group": "F-43m", "lattice_lengths_A": [6.088, 6.088, 6.088], "face": "(110)", "cells_in_the_ending": 1, "outer_planes_before_relaxing": "InAs, InAs at 2.2 Å", "on_the_relaxed_bare_face": "each element's outermost atom lies at a depth of 0.0 Å for As and 0.8 Å for In", "note": "The lattice lengths are the unstrained crystal's, and the bare levels the strained film's.", "hse06_gap_eV": 0.29, "r2scan_rvv10_gap_without_spin_orbit_coupling_eV": 0.12, "spin_orbit_coupling_included": true, "bare_ionisation_energy_eV": 5.03, "bare_electron_affinity_eV": 4.74}, "fit": "1 cell of InAs(110) on 1 of UO₃(110), with [1-10] along [001], in 24.1 Å² and 50 atoms; the film is strained by −4.0% and −4.0% in the plane and +3.5% along its normal", "values": {"valence_offset_eV": 1.78, "conduction_offset_eV": -0.27, "work_of_separation_J_per_m2": 0.99, "shortest_distance_across_A": 2.18, "interface_dipole_eV": -0.57, "alignment": "straddling (type I), with the lower conduction edge in InAs and the higher valence edge in InAs"}, "standard_errors": {}, "definitions": {"valence_offset_eV": "The film's valence edge less the substrate's.", "conduction_offset_eV": "The film's conduction edge less the substrate's.", "work_of_separation_J_per_m2": "The energy to part the interface into two relaxed slabs, with the film still strained.", "shortest_distance_across_A": "The shortest distance between an atom of the substrate and one of the film.", "interface_dipole_eV": "How far joining raises the film's levels against the substrate's, from where a common vacuum level puts them."}, "search": ["the learned potential PET-MAD, with D3's dispersion, relaxed 32 placings, and has a work of separation of 1.18 J/m² for this one", "UO₃ ends, before relaxing and in one cell of its face, in O, UO at 1.5 Å, O₂ at 2.9 Å (the cut goes through a plane of O₂, and leaves it partly filled, with O)", "InAs ends, before relaxing and in one cell of its face, in InAs, InAs at 2.2 Å"], "other_endings": [], "bonding": "shortest distance across 2.18 Å (In–O, the film's atom first); contacts within 1.17 times their covalent radii and 0.7 Å of both atoms' shortest: In–O 4.1 per nm² at 2.18 Å, As–U 4.1 per nm² at 3.10 Å", "structure": {"cell_A": [[4.131, 0.0, 0.0], [0.0, 5.841, 0.0], [0.0, 0.0, 57.6]], "symbols": "O U O O O U O O O U O O O U O O O U O O O U O O O U O O In As In As In As In As In As In As In As In As In As In As In As", "substrate_atoms": 28, "positions_from_the_learned_potential_A": [[0.01, 1.13, 6.71], [4.13, 0.08, 8.16], [2.06, 5.7, 8.09], [0.0, 4.76, 9.66], [0.01, 1.82, 9.59], [0.01, 2.99, 11.12], [2.08, 3.08, 11.12], [0.0, 1.46, 12.56], [0.0, 4.38, 12.56], [0.0, 0.0, 14.02], [2.07, 0.0, 14.02], [0.0, 4.38, 15.48], [0.0, 1.46, 15.48], [0.0, 2.92, 16.94], [2.07, 2.92, 16.94], [0.0, 1.46, 18.4], [0.0, 4.38, 18.4], [0.0, 0.0, 19.86], [2.07, 0.0, 19.86], [0.0, 4.38, 21.33], [0.0, 1.46, 21.33], [4.13, 2.97, 22.75], [2.07, 3.08, 22.77], [4.13, 1.66, 24.19], [0.01, 4.53, 24.5], [0.0, 0.1, 25.76], [2.06, 0.14, 25.72], [3.98, 1.4, 27.14], [3.13, 3.12, 50.13], [1.06, 4.46, 50.89], [1.07, 5.57, 48.48], [3.13, 1.29, 48.33], [3.13, 2.69, 46.12], [1.07, 4.24, 46.18], [1.07, 5.58, 43.93], [3.13, 1.29, 43.93], [3.13, 2.66, 41.7], [1.07, 4.21, 41.7], [1.07, 5.58, 39.48], [3.13, 1.29, 39.48], [3.13, 2.66, 37.25], [1.07, 4.21, 37.25], [1.07, 5.58, 35.02], [3.13, 1.29, 35.02], [3.13, 2.68, 32.81], [1.07, 4.23, 32.79], [1.07, 5.56, 30.5], [3.13, 1.26, 30.65], [3.2, 2.8, 28.55], [1.11, 4.33, 28.21]], "relaxed_positions_A": [[0.01, 1.13, 6.71], [4.13, 0.08, 8.16], [2.06, 5.7, 8.09], [0.0, 4.76, 9.66], [0.01, 1.82, 9.59], [0.01, 2.99, 11.12], [2.08, 3.08, 11.12], [0.0, 1.46, 12.56], [0.0, 4.38, 12.56], [0.0, 0.0, 14.02], [2.07, 0.0, 14.02], [0.0, 4.38, 15.48], [0.0, 1.46, 15.48], [0.0, 2.92, 16.94], [2.07, 2.92, 16.94], [0.0, 1.46, 18.4], [0.0, 4.38, 18.4], [0.0, 0.0, 19.86], [2.07, 0.0, 19.86], [0.0, 4.38, 21.33], [0.0, 1.46, 21.33], [4.13, 2.95, 22.78], [2.06, 3.0, 22.79], [4.12, 1.56, 24.16], [0.01, 4.44, 24.45], [0.0, 0.05, 25.73], [2.05, 0.12, 25.61], [3.98, 1.37, 27.08], [3.14, 3.09, 50.12], [1.07, 4.42, 50.88], [1.07, 5.54, 48.46], [3.14, 1.25, 48.31], [3.14, 2.66, 46.1], [1.07, 4.21, 46.17], [1.07, 5.55, 43.92], [3.14, 1.25, 43.92], [3.14, 2.63, 41.69], [1.07, 4.17, 41.69], [1.07, 5.55, 39.46], [3.14, 1.25, 39.46], [3.14, 2.63, 37.23], [1.07, 4.17, 37.23], [1.07, 5.55, 35.01], [3.14, 1.25, 35.01], [3.14, 2.65, 32.81], [1.07, 4.2, 32.75], [1.06, 5.52, 30.46], [3.12, 1.23, 30.63], [3.19, 2.78, 28.55], [1.11, 4.29, 28.15]], "largest_force_eV_per_A": 0.073}, "notes_on_the_results": {"warnings": ["UO₃'s bare levels, and so the dipole, are those of its partly filled plane, and may be far from a real surface's. So may the line-up, where the crystals hardly bond.", "r²SCAN all but closes InAs's gap, so its edges are less sure."]}, "run_times": ["structure search with the learned potential PET-MAD and D3 (50 atoms): 129 s on 16 vCPUs (AMD EPYC).", "r²SCAN+rVV10 potentials and edges of a bulk crystal in our DFT code (4 atoms): 8 s on 16 vCPUs (AMD EPYC).", "HSE06 band edges of a bulk crystal in our DFT code (4 atoms): 14 s on 16 vCPUs (AMD EPYC).", "r²SCAN+rVV10 potentials and edges of a bulk crystal in our DFT code (2 atoms): 4 s on 16 vCPUs (AMD EPYC).", "HSE06 band edges of a bulk crystal in our DFT code (2 atoms): 6 s on 16 vCPUs (AMD EPYC).", "r²SCAN+rVV10 relaxation of a slab in our DFT code, 2 runs (28 to 50 atoms): 396 to 1,111 s each on 16 vCPUs (Intel Xeon).", "r²SCAN+rVV10 single point of a slab in our DFT code, 2 runs (28 to 50 atoms): 124 to 443 s each on 16 vCPUs (Intel Xeon).", "r²SCAN+rVV10 relaxation of a slab in our DFT code (22 atoms): 43 s on 16 vCPUs (Intel Xeon).", "r²SCAN+rVV10 single point of a slab in our DFT code (22 atoms): 25 s on 16 vCPUs (Intel Xeon)."]}